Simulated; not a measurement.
{"formula": "CoPd3Te8", "space_group": "C2/m", "property": "plasma frequency and Fermi velocity", "method": {"name": "r²SCAN+rVV10", "program": "The DFT code and BoltzTraP2 26.3.1", "known_error": "In our tests on 28 metals, its plasma frequencies missed the measured ones by 13% in the median and were mostly too high, most of all in the magnets Fe and FeSn, at 1.7 and 2.6 times the measured."}, "notes": ["BoltzTraP2 interpolated the bands from 533 irreducible k-points. The sums over the Fermi surface are at 300 K, without spin–orbit coupling. The plasma frequency is Drude's, unscreened. All electrons are taken to have one mean free path λ, which isn't calculated. Correlations that make electrons heavier are left out."], "structure": {"cell": {"a": 10.43, "b": 7.985, "c": 8.638, "beta": 126.73}, "sites": [["Co", "2a", 0, 0, 0], ["Pd", "2b", 0, 0.5, 0], ["Pd", "4f", 0.25, 0.25, 0.5], ["Te", "4i", 0.035, 0, 0.3196], ["Te", "4i", 0.4645, 0, 0.6656], ["Te", "8j", 0.2058, 0.2377, 0.1546]], "relaxed_in": "r²SCAN+rVV10", "starting_structure": "a guess, made by putting other elements into another crystal's structure, and relaxing or resizing it with learned potentials"}, "values": {"plasma_frequency_eV": 3.49, "rms_fermi_velocity_1e5_m_per_s": 5.8, "resistivity_times_mean_free_path_1e-16_ohm_m2": 26.3, "lowest_plasma_frequency_eV": 2.87, "highest_plasma_frequency_eV": 3.98, "resistivity_times_mean_free_path_along_best_axis_1e-16_ohm_m2": 21.8, "resistivity_times_mean_free_path_along_worst_axis_1e-16_ohm_m2": 35.0}, "ground_state": {"method": "r²SCAN+rVV10", "program": "dft", "energy_above_hull_meV_per_atom": 5, "magnetic_order": "none"}, "notes_on_the_results": {"notes": ["The plasma frequency is 3.98 eV along b, 3.53 at 15° from [101] and 2.87 along [10−1], with a root mean square of 3.49. On their own k-mesh, these sums have 0.33 states per eV and atom at the Fermi level.", "The resistivity times λ is 21.8 × 10⁻¹⁶ Ω m² along b, 25.2 at 14° from the normal to the ab plane and 35.0 at 14° from a, with a harmonic mean of 26.3."]}, "run_times": {"this_property": ["r²SCAN+rVV10 single point with band energies, 5 runs (12 atoms, 160 k-points): from 16 s (bands at 88 k-points) to 65 s (bands at 227 k-points) on 16 vCPUs, summing to 3.3 min.", "BoltzTraP2, band interpolation and Boltzmann transport, 3 runs (12 atoms, 9 bands): from 9 s (88 irreducible k-points) to 11 s (533 irreducible k-points) on 4 vCPUs (AMD EPYC), summing to 29 s.", "Together these used 55 vCPU-minutes."]}}